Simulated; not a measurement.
{"series": "Adsorption of OHx on hydroxylated α-Al₂O₃(1-102), with 4.1 terminal OH and 4.1 bridging OH per nm²", "what_changes": "the number of H", "about": "These values are gathered from the members' own records, and the series may have further members that aren't given here. A pair of members is compared in the methods that have both. The methods disagree on it if two put it in opposite orders, each by more than any stated margin, and it's otherwise too close to tell if one is within that margin. Signs are counted likewise. A percentage is null where the mean size is within the margin. Agreement between methods doesn't show that they're right.", "quantities": [{"quantity": "adsorption energy, in eV", "methods_and_checks": ["Plane-wave PAW DFT, with one adsorbate in a periodic slab's cell. A learned potential proposed the poses, r²SCAN+rVV10 relaxed the best, and the other functionals took its lowest structure, which they relaxed again on metals and left as it was elsewhere, so another form may be lower in them. Each value is for the lowest structure found in which the adsorbate stays whole, counted from the clean slab and the free adsorbate, and is negative for binding. A member that reacted in every start, or in effect in its lowest structure, is missing. Reactions weren't searched for and no barrier was calculated, so a member with no remark on a lower product may be only metastable too. Members can also differ in their cell, as each one's coverage shows, and unlike surfaces in their slab's thickness and in how fully they're ended."], "members": [{"member": "O", "note": "0.8 per nm²; O bonded to the surface's Al at 1.90 Å, hydrogen-bonded, with 1 Al–O bond of the slab opened; counted from a metastable form of the clean slab; its class is unchecked against measurements", "r²SCAN+rVV10": -2.52, "rev-vdW-DF2": -2.85, "RPBE-D3": -2.47, "HSE06-D3": -2.31, "ωB97M-V": -2.42}, {"member": "OH", "note": "0.8 per nm²; O bonded to the surface's Al at 1.78 Å, hydrogen-bonded, with 1 O–H bond of the slab opened; counted from a metastable form of the clean slab; its class is unchecked against measurements", "r²SCAN+rVV10": -2.03, "rev-vdW-DF2": -2.09, "RPBE-D3": -1.82, "HSE06-D3": -1.75, "ωB97M-V": -1.68}, {"member": "H2O", "note": "0.8 per nm²; O bonded to the surface's Al at 1.88 Å, hydrogen-bonded; counted from a metastable form of the clean slab; its class is unchecked against measurements", "r²SCAN+rVV10": -2.06, "rev-vdW-DF2": -1.83, "RPBE-D3": -1.69, "HSE06-D3": -1.98, "ωB97M-V": -2.01}], "agreement": {"margin": 0.05, "all methods": {"on_each_member's_sign": {"agree": 3, "disagree": 0}, "on_each_pair's_order": {"agree": 2, "disagree": 1}}, "rev-vdW-DF2 against r²SCAN+rVV10": {"on_each_member's_sign": {"agree": 3, "disagree": 0}, "on_each_pair's_order": {"agree": 2, "disagree": 0, "too_close_to_tell": 1}, "mean_difference": -0.0533, "mean_absolute_difference_as_percent_of_the_mean_size": 9.4, "mean_absolute_difference_in_changes_between_members_as_percent_of_their_mean_size": 114.3}, "RPBE-D3 against r²SCAN+rVV10": {"on_each_member's_sign": {"agree": 3, "disagree": 0}, "on_each_pair's_order": {"agree": 2, "disagree": 0, "too_close_to_tell": 1}, "mean_difference": 0.21, "mean_absolute_difference_as_percent_of_the_mean_size": 9.5, "mean_absolute_difference_in_changes_between_members_as_percent_of_their_mean_size": 65.3}, "HSE06-D3 against r²SCAN+rVV10": {"on_each_member's_sign": {"agree": 3, "disagree": 0}, "on_each_pair's_order": {"agree": 2, "disagree": 0, "too_close_to_tell": 1}, "mean_difference": 0.19, "mean_absolute_difference_as_percent_of_the_mean_size": 8.6, "mean_absolute_difference_in_changes_between_members_as_percent_of_their_mean_size": 40.8}, "ωB97M-V against r²SCAN+rVV10": {"on_each_member's_sign": {"agree": 3, "disagree": 0}, "on_each_pair's_order": {"agree": 2, "disagree": 0, "too_close_to_tell": 1}, "mean_difference": 0.167, "mean_absolute_difference_as_percent_of_the_mean_size": 7.6, "mean_absolute_difference_in_changes_between_members_as_percent_of_their_mean_size": 61.2}}}]}